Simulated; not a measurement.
{"property": "local vibrational modes of a defect", "host": "Hf₀.₅Zr₀.₅O₂ in hafnia's polar orthorhombic form, with Hf and Zr in alternate (001) planes", "formula": "HfZrO4", "defect": "C on a site of O paired with Sc on a site of Hf", "symbol": "C_O–Sc_Hf", "charge": "-1", "space_group_of_the_host": "Pc", "series": ["Local modes of C on a site of O paired with another defect, in Hf₀.₅Zr₀.₅O₂ in hafnia's polar orthorhombic form, with Hf and Zr in alternate (001) planes", "Local modes of C_O–Sc_Hf in Hf₀.₅Zr₀.₅O₂ in hafnia's polar orthorhombic form, with Hf and Zr in alternate (001) planes, by charge", "Local modes of C_O–Sc_Hf(-1) across hosts"], "method": "Every value is calculated by DFT, and not measured, in the plane-wave PAW program VASP 6.6.1, and is in the meta-GGA r²SCAN unless it's under another method's name. The cell has 96 sites, on the lattice of r²SCAN in our DFT code, with one mean-value k-point, a cutoff of 500 eV and the PAW files C_GW_new, Hf_sv_GW, O_GW_new, Sc_sv_GW and Zr_sv_GW. Its charge has a uniform background, and its forces no correction for that. Each run began with a rough one in PBEsol, from neutral atoms, whose mismatch in charge can set off a BRMIX warning there. The form and spin that it starts from were the lowest at this charge in HSE06, in a search of many sites, shapes and spins in our DFT code, on an earlier build, in which this charge is stable for some Fermi levels. That leaves out states whose carrier spreads into the host's bands. Such a search misses a lower form in about 4% of cases. r²SCAN relaxed that start, and moved the light atom (C#1) by ±0.02 Å along three axes. The other force constants began as the perfect supercell's in r²SCAN, with guessed springs for new bonds. Those that a local mode needs were then calculated, by further moves along it, until at least 95% of it lay along calculated moves. That analysis is by our own code. To compare methods, the screened hybrid HSE06 and the GGAs PBEsol and RPBE were each set to relax the defect in that cell, and to move it there along the highest of those modes, up to three (only the highest of a degenerate set), allowing for a small change in their shape. All keep that one lattice. Each method's own would change its values. There is no dispersion term, spin–orbit coupling, temperature or zero-point expansion of the lattice.", "lab_check": "For modes of heavier atoms, r²SCAN passed a check against 45 measured lines in semiconductors, with none in an oxide. It found no mode for one. Its harmonic values of the rest were 2.0% off on average and 9% at worst, and its changes between defects in one host were 8% off, with the right sign in 269 of the 270 that were over 3%. HSE06 was about 2% off, and PBEsol and RPBE 3 to 4% too low. Over both H and heavier atoms, 45 isotope shifts were 4.6% off. Most of the measured lines were read in abstracts, reviews and tables, and no mode in a gap of the host's bands was among them.", "known_error": "In 95 defects in oxides, nitrides and other crystals with wide gaps, a cell of about twice this size changed local modes by 0.5% on average and 2.6% at most, but for one that relaxed otherwise. A 2×2×2 k-mesh changed those of about 120 defects by 0.2% on average and 3% at most. Harder PAW files at 950 eV changed 115 defects' modes by 0.5% on average and 7% at most. Moving every atom changed three defects' by at most 0.2%. A mode near a band's edge can count as local in one cell and not in another, and one can be missed if it's weakly localised, above all in a gap, or if it lies mostly on a displaced neighbour. Under 1,000 cm⁻¹ HSE06's values, which come from its forces, are now and then rough. ", "definitions": "A local mode here lies outside the perfect crystal's phonon bands (over 1% above their top, or in a gap and 2.5% clear of them), and has at least 30% of its kinetic energy on the light atoms and their neighbours. The defect's other atoms may have modes of their own, which are given apart, and only where they were calculated and lie over 2% above the bands. The point group is that of the atoms within about 3 Å of the defect, to 0.05 Å. Modes that it makes degenerate are given as one, at their mean, since the cell's shape and its k-points can split them, and can lower the point group too. Wavenumbers are harmonic unless they're called anharmonic, and are for each element's commonest isotope. Whether a mode shows in infrared absorption or Raman scattering isn't calculated. A light atom's force constants and own wavenumbers are with every other atom held, along its three principal axes, and aren't lines of a spectrum. Its quartiles are those of the wavenumbers among which its kinetic energy along that axis is shared once all atoms move. Inside the host's bands these are rough, since they rest mostly on the perfect crystal's force constants, and are no sharp lines. A small v is a vacancy.", "structure_in_r²SCAN": {"shape": "One C lies 0.63 Å from a 3-fold site of O, with 1 O at 1.52 Å, 2 Zr at 2.17 to 2.57 Å, 1 Hf at 2.19 Å and 1 Sc at 2.20 Å. One Sc lies on a 7-fold site of Hf, with 6 O at 2.06 to 2.28 Å and 1 C at 2.20 Å. Those two atoms are 2.20 Å apart. Of the host's other atoms, these have drawn apart: Hf–O from 2.14 to 2.79 Å.", "point_group": "C1", "atoms_Å": {"C#1": "0.000 0.000 0.000", "O#2": "-1.482 -0.314 0.164", "Zr#3": "0.930 1.203 -1.554", "Hf#4": "1.405 -1.440 0.866", "Sc#5": "-1.204 1.569 0.957", "Zr#6": "-1.396 -1.365 -1.672"}, "largest_force_left_eV/Å": 0.007}, "electrons_in_r²SCAN": {"net_spin_μB": 0, "least_gap_within_one_spin_at_the_k_point_eV": 2.58, "energies_of_other_net_spins_above_it_unrelaxed_eV": {"2 μB": 2.3}}, "top_of_the_host's_phonon_bands_in_r²SCAN": "784 cm⁻¹, from the force constants of a perfect cell of 144 sites. Those lack the long-range field of the longest longitudinal optical waves, which may lie higher, or in a gap. Without that field a gap among the optical bands can also close, and a mode in it then isn't listed.", "local_modes": [{"r²SCAN_wavenumber_cm⁻¹": 811, "degeneracy": 1, "lies": "3% above the host's phonon bands, but so near them that the longest longitudinal optical waves, which the cell lacks, may reach it", "motion": "It mainly stretches O#2–C#1.", "shares_of_its_kinetic_energy": {"C#1": 0.65, "O#2": 0.23}, "moves_for_a_longest_of_1": {"C#1": "0.97 -0.12 -0.19", "O#2": "-0.47 -0.18 0.04", "Sc#5": "-0.01 0.07 0.02"}, "changes_of_bonds_with_those_moves": {"C#1–O#2": 1.45, "C#1–Zr#3": -0.52, "C#1–Hf#4": -0.64, "C#1–Sc#5": 0.76, "C#1–Zr#6": 0.35}, "isotopes_in_r²SCAN": [{"change": "¹³C in place of ¹²C at C#1", "wavenumber_cm⁻¹": 792, "shift_cm⁻¹": -19.0}, {"change": "¹⁸O in place of ¹⁶O at O#2", "wavenumber_cm⁻¹": 801, "shift_cm⁻¹": -9.6}], "by_method_cm⁻¹": {"r²SCAN": 811, "HSE06": 879, "PBEsol": 856, "RPBE": 807}, "methods'_range_as_%_of_their_mean": 8.6}], "light_atoms_in_r²SCAN": [{"atom": "C#1", "neighbours_Å": {"O#2": 1.523, "Zr#3": 2.174, "Hf#4": 2.191, "Sc#5": 2.197, "Zr#6": 2.57}, "principal_axes": [{"axis": "0.94 -0.29 -0.17", "force_constant_eV/Å²": 22.5, "own_wavenumber_cm⁻¹": 714, "quartiles_cm⁻¹": [620, 810, 810]}, {"axis": "-0.19 -0.87 0.46", "force_constant_eV/Å²": 18.0, "own_wavenumber_cm⁻¹": 638, "quartiles_cm⁻¹": [580, 670, 710]}, {"axis": "-0.28 -0.41 -0.87", "force_constant_eV/Å²": 10.5, "own_wavenumber_cm⁻¹": 488, "quartiles_cm⁻¹": [390, 500, 570]}]}], "bonds_by_method_Å": {"C#1–O#2": {"r²SCAN": 1.523, "HSE06": 1.499, "PBEsol": 1.492, "RPBE": 1.525}}, "host_crystal": {"primitive_cell_Å": ["0.0000 5.0511 0.0000", "-0.0077 0.0000 5.0781", "5.2654 0.0000 -0.0080"], "supercell_matrices": {"96 sites": [[0, 0, 2], [1, 2, 0], [-2, 0, 1]]}}, "run_times": ["r²SCAN relaxation, force constants and local modes, in VASP, in the small cell (96 atoms): 2,310 s on 16 vCPUs (AMD EPYC).", "HSE06 relaxation and displacements, in VASP, in the small cell (96 atoms): 6,270 s on 32 vCPUs (Intel Xeon).", "PBEsol relaxation and displacements, in VASP, in the small cell (96 atoms): 709 s on 16 vCPUs (Intel Xeon).", "RPBE relaxation and displacements, in VASP, in the small cell (96 atoms): 1,281 s on 16 vCPUs (AMD EPYC).", "r²SCAN single point at another spin, in VASP, in the small cell (96 atoms): 410 s on 16 vCPUs (AMD EPYC)."]}